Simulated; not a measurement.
{"material": "Pbam Pb₃O₄(110) on P6₃/mmc WSe₂(0001)", "family": "junctions of semiconductors and insulators", "design": {"substrate": "WSe2", "film": "Pb3O4", "fit": 1}, "method": "One abrupt interface between two stoichiometric slabs in vacuum, at 0 K, with the film strained to the substrate. Indices are on the axes of each space group's standard setting. Each crystal was relaxed beforehand in r²SCAN+rVV10 in VASP. The learned potential PET-MAD ranked its faces and endings, and with D3 chose the arrangement, and but for magnetic metals and some other magnets set the film's thinning and inner displacements and each slab's far face, which DFT holds as they are. r²SCAN+rVV10 in our DFT code (PAW, 480 eV, dipole correction) relaxed up to 6 Å on each side of the interface, and the same atoms of each slab alone, for up to three pairs of endings. The values are those of the pair with the highest work of separation less the cost of its two cuts, which is the potential's less what the bare slabs gain in DFT. Band edges are those of the unstrained bulk crystals in HSE06, plus any spin–orbit shift from r²SCAN in VASP, lined up by the atoms' potentials in each slab's middle, and followed to the interface along any field there.", "check_against_measurements": {"summary": "The valence offsets were compared with published measurements on 103 pairs, whatever face was measured, and the conduction offsets on 40, many of them derived from measured gaps. They were 0.91 and 0.93 eV off (root mean square). Half of the valence offsets were within 0.38 eV, but 19 missed by over 1 eV, and the worst by 3.9 eV. Sorted afterwards, those with a face that is said to be made neutral by a partly filled plane, or with a warning of a field, did no better than predicting no change, and those with a gap of over 6 eV were about 1.2 eV off. The work and the dipole are unchecked. About a fifth of the library was added after this comparison: most of its magnets, ordered alloys and semimetals, every crystal of over 24 atoms, and those with Pr, Nd or a noble gas.", "properties": {"valence offset": {"bar": "missed, with a mean error in a change of 0.92 eV, against a bar of 0.35 and 1.76 for predicting no change", "least_change_taken_as_resolved": "0.95 eV"}, "conduction offset": {"bar": "missed, with a mean error in a change of 0.70 eV, against a bar of 0.35 and 1.42 for predicting no change", "least_change_taken_as_resolved": "0.95 eV"}}}, "warnings": ["Nothing tests how far the two crystals would react in time, or whether this interface could be grown. Other faces, endings or oxygen contents can give very different values."], "caution": "Some of these results are doubtful; see the notes after them.", "substrate": {"formula": "WSe2", "space_group": "P6_3/mmc", "lattice_lengths_A": [3.299, 3.299, 13.083], "face": "(0001)", "cells_in_the_ending": 1, "outer_planes_before_relaxing": "Se, W at 1.7 Å", "on_the_relaxed_bare_face": "each element's outermost atom lies at a depth of 0.0 Å for Se and 1.7 Å for W", "hse06_gap_eV": 1.42, "r2scan_rvv10_gap_without_spin_orbit_coupling_eV": 1.12, "spin_orbit_coupling_included": true, "bare_ionisation_energy_eV": 5.12, "bare_electron_affinity_eV": 3.7}, "film": {"formula": "Pb3O4", "space_group": "Pbam", "lattice_lengths_A": [6.808, 9.883, 3.439], "face": "(110)", "cells_in_the_ending": 1, "outer_planes_before_relaxing": "Pb₂O, O at 0.5 Å, O₂ at 1.6 Å, Pb₂O at 2.0 Å", "on_the_relaxed_bare_face": "each element's outermost atom lies at a depth of 0.0 Å for O and 0.1 Å for Pb", "note": "The lattice lengths are the unstrained crystal's, and the bare levels the strained film's.", "hse06_gap_eV": 1.74, "r2scan_rvv10_gap_without_spin_orbit_coupling_eV": 1.23, "spin_orbit_coupling_included": true, "bare_ionisation_energy_eV": 5.48, "bare_electron_affinity_eV": 3.74}, "fit": "1 cell of Pb₃O₄(110) on 4 of WSe₂(0001), with [001] along [11-20], in 37.7 Å² and 104 atoms; the film is strained by −4.1% and −4.8% in the plane and +4.0% along its normal", "values": {"valence_offset_eV": -0.37, "conduction_offset_eV": -0.05, "work_of_separation_J_per_m2": 0.34, "shortest_distance_across_A": 3.44, "interface_dipole_eV": -0.01, "alignment": "between types I and II, as the two conduction edges are nearly level"}, "standard_errors": {}, "definitions": {"valence_offset_eV": "The film's valence edge less the substrate's.", "conduction_offset_eV": "The film's conduction edge less the substrate's.", "work_of_separation_J_per_m2": "The energy to part the interface into two relaxed slabs, with the film still strained.", "shortest_distance_across_A": "The shortest distance between an atom of the substrate and one of the film.", "interface_dipole_eV": "How far joining raises the film's levels against the substrate's, from where a common vacuum level puts them."}, "search": ["the learned potential PET-MAD, with D3's dispersion, relaxed 32 placings, and has a work of separation of 0.34 J/m² for this one", "WSe₂ ends, before relaxing and in one cell of its face, in Se, W at 1.7 Å", "Pb₃O₄ ends, before relaxing and in one cell of its face, in Pb₂O, O at 0.5 Å, O₂ at 1.6 Å, Pb₂O at 2.0 Å"], "other_endings": [], "bonding": "shortest distance across 3.44 Å (O–Se, the film's atom first); contacts within 1.17 times their covalent radii and 0.7 Å of both atoms' shortest: none", "structure": {"cell_A": [[3.299, 0.0, 0.0], [0.0, 11.429, 0.0], [0.0, 0.0, 61.44]], "symbols": "Se W Se Se W Se Se W Se Se W Se Se W Se Se W Se Se W Se Se W Se Se W Se Se W Se Se W Se Se W Se Se W Se Se W Se Se W Se Se W Se O Pb Pb O O O Pb Pb O O O Pb Pb O O Pb Pb O O O Pb Pb O O O Pb Pb O O Pb Pb O O O Pb Pb O O O Pb Pb O O Pb Pb O O O Pb Pb O O O Pb Pb O", "substrate_atoms": 48, "positions_from_the_learned_potential_A": [[1.66, 0.95, 6.95], [0.0, 1.9, 8.62], [1.65, 0.95, 10.28], [3.3, 1.9, 13.59], [1.65, 0.95, 15.26], [3.3, 1.9, 16.93], [1.65, 0.95, 20.14], [3.3, 1.9, 21.8], [1.65, 0.95, 23.47], [0.0, 0.06, 26.67], [1.65, 10.54, 28.33], [0.0, 0.05, 30.01], [0.01, 3.8, 6.95], [1.65, 4.76, 8.62], [0.0, 3.8, 10.28], [1.65, 4.76, 13.59], [3.3, 3.81, 15.26], [1.65, 4.76, 16.93], [3.3, 3.81, 20.14], [1.65, 4.76, 21.8], [3.3, 3.81, 23.47], [1.65, 2.91, 26.68], [0.0, 1.95, 28.34], [1.65, 2.91, 30.01], [1.66, 6.66, 6.95], [0.0, 7.61, 8.62], [1.65, 6.66, 10.28], [-0.0, 7.62, 13.59], [1.65, 6.67, 15.26], [-0.0, 7.62, 16.93], [1.65, 6.67, 20.14], [-0.0, 7.62, 21.8], [1.65, 6.67, 23.47], [0.01, 5.76, 26.68], [1.65, 4.81, 28.34], [0.0, 5.77, 30.0], [0.01, 9.52, 6.95], [1.65, 10.47, 8.62], [0.0, 9.52, 10.28], [1.65, 10.48, 13.59], [3.3, 9.52, 15.26], [1.65, 10.48, 16.93], [3.3, 9.52, 20.14], [1.65, 10.48, 21.8], [3.3, 9.52, 23.47], [1.65, 8.62, 26.67], [0.0, 7.67, 28.33], [1.65, 8.63, 29.99], [1.65, 9.52, 54.49], [3.3, 2.36, 54.37], [0.0, 8.0, 54.28], [0.0, 4.72, 53.95], [0.0, 0.47, 52.97], [1.65, 2.66, 52.84], [1.65, 10.54, 52.61], [1.65, 4.82, 52.54], [1.65, 6.94, 52.28], [0.0, 9.18, 52.18], [0.0, 4.88, 51.06], [3.3, 1.61, 50.75], [0.0, 7.3, 50.68], [1.65, 0.02, 50.62], [1.65, 5.98, 48.72], [3.29, 10.17, 48.6], [3.3, 4.39, 48.54], [3.29, 1.13, 48.2], [3.29, 8.24, 47.13], [1.64, 10.51, 47.0], [1.65, 6.89, 46.73], [1.64, 1.18, 46.73], [1.65, 3.29, 46.46], [3.3, 5.55, 46.34], [3.29, 1.23, 45.25], [3.3, 9.4, 44.93], [3.3, 3.63, 44.86], [1.65, 7.82, 44.75], [1.65, 2.3, 42.88], [3.29, 6.49, 42.77], [3.3, 0.71, 42.7], [3.29, 8.88, 42.37], [3.29, 4.56, 41.29], [1.64, 6.83, 41.17], [1.65, 3.22, 40.9], [1.64, 8.93, 40.9], [1.65, 11.04, 40.63], [3.3, 1.87, 40.51], [3.29, 8.98, 39.42], [3.3, 5.73, 39.1], [3.3, 11.38, 39.03], [1.65, 4.14, 38.92], [1.65, 10.11, 37.0], [0.0, 2.82, 36.96], [3.3, 8.52, 36.89], [0.01, 5.24, 36.58], [0.0, 0.93, 35.45], [1.65, 3.17, 35.35], [1.65, 11.01, 35.0], [1.65, 5.29, 35.1], [1.65, 7.44, 34.82], [0.0, 9.65, 34.64], [0.0, 5.37, 33.69], [0.0, 2.13, 33.35], [0.0, 7.74, 33.29], [1.65, 0.59, 33.12]], "relaxed_positions_A": [[1.66, 0.95, 6.95], [0.0, 1.9, 8.62], [1.65, 0.95, 10.28], [3.3, 1.9, 13.59], [1.65, 0.95, 15.26], [3.3, 1.9, 16.93], [1.65, 0.95, 20.14], [3.3, 1.9, 21.8], [1.65, 0.95, 23.47], [-0.0, 0.14, 26.82], [1.65, 10.63, 28.49], [-0.0, 0.13, 30.16], [0.01, 3.8, 6.95], [1.65, 4.76, 8.62], [0.0, 3.8, 10.28], [1.65, 4.76, 13.59], [3.3, 3.81, 15.26], [1.65, 4.76, 16.93], [3.3, 3.81, 20.14], [1.65, 4.76, 21.8], [3.3, 3.81, 23.47], [1.65, 2.99, 26.83], [-0.0, 2.04, 28.5], [1.65, 3.0, 30.16], [1.66, 6.66, 6.95], [0.0, 7.61, 8.62], [1.65, 6.66, 10.28], [0.0, 7.62, 13.59], [1.65, 6.67, 15.26], [0.0, 7.62, 16.93], [1.65, 6.67, 20.14], [0.0, 7.62, 21.8], [1.65, 6.67, 23.47], [-0.0, 5.85, 26.82], [1.65, 4.9, 28.49], [-0.0, 5.85, 30.16], [0.01, 9.52, 6.95], [1.65, 10.47, 8.62], [0.0, 9.52, 10.28], [1.65, 10.48, 13.59], [3.3, 9.52, 15.26], [1.65, 10.48, 16.93], [3.3, 9.52, 20.14], [1.65, 10.48, 21.8], [3.3, 9.52, 23.47], [1.65, 8.71, 26.82], [-0.0, 7.75, 28.49], [1.65, 8.72, 30.14], [1.65, 9.48, 54.51], [3.3, 2.32, 54.4], [0.0, 7.95, 54.31], [0.0, 4.67, 53.98], [0.0, 0.43, 53.0], [1.65, 2.62, 52.87], [1.65, 10.49, 52.64], [1.65, 4.77, 52.57], [1.65, 6.9, 52.31], [0.0, 9.14, 52.21], [0.0, 4.83, 51.09], [3.3, 1.56, 50.78], [0.01, 7.25, 50.71], [1.65, -0.03, 50.65], [1.65, 5.93, 48.74], [3.29, 10.13, 48.63], [3.3, 4.35, 48.56], [3.3, 1.09, 48.23], [3.3, 8.2, 47.15], [1.64, 10.47, 47.03], [1.65, 6.85, 46.76], [1.65, 1.14, 46.76], [1.65, 3.24, 46.49], [3.3, 5.51, 46.37], [3.3, 1.19, 45.28], [3.3, 9.36, 44.96], [3.3, 3.59, 44.89], [1.65, 7.77, 44.78], [1.65, 2.26, 42.91], [3.29, 6.45, 42.8], [3.3, 0.67, 42.73], [3.3, 8.84, 42.4], [3.3, 4.52, 41.32], [1.64, 6.79, 41.2], [1.65, 3.17, 40.93], [1.65, 8.89, 40.92], [1.65, 10.99, 40.66], [3.3, 1.83, 40.54], [3.3, 8.94, 39.45], [3.3, 5.68, 39.13], [3.3, 11.34, 39.05], [1.65, 4.09, 38.95], [1.65, 10.05, 37.02], [-0.0, 2.79, 36.99], [3.3, 8.46, 36.88], [-0.0, 5.18, 36.6], [-0.0, 0.89, 35.47], [1.65, 3.11, 35.38], [1.65, 10.96, 35.03], [1.65, 5.23, 35.12], [1.65, 7.38, 34.83], [-0.0, 9.59, 34.67], [-0.0, 5.32, 33.71], [-0.0, 2.07, 33.39], [-0.0, 7.67, 33.3], [1.65, 0.53, 33.15]], "largest_force_eV_per_A": 0.048}, "notes_on_the_results": {"warnings": ["The joined cell has rearranged, moving an atom of W in WSe₂ by 1.8 Å, and another search could end elsewhere.", "Alone, the slab of WSe₂ has rearranged, moving an atom of Se by 1.9 Å, much as in the joined cell. Its bare levels are that slab's, and the work is measured against it."]}, "run_times": ["structure search with the learned potential PET-MAD and D3 (104 atoms): 184 s on 16 vCPUs (Intel Xeon).", "r²SCAN+rVV10 potentials and edges of a bulk crystal in our DFT code, 2 runs (6 to 14 atoms): 6 to 8 s each on 16 vCPUs (AMD EPYC).", "HSE06 band edges of a bulk crystal in our DFT code, 2 runs (6 to 14 atoms): 11 to 15 s each on 16 vCPUs (AMD EPYC, Intel Xeon).", "r²SCAN+rVV10 relaxation of a slab in our DFT code, 3 runs (48 to 104 atoms): 47 to 753 s each on 16 vCPUs (AMD EPYC).", "r²SCAN+rVV10 single point of a slab in our DFT code, 3 runs (48 to 104 atoms): 27 to 166 s each on 16 vCPUs (AMD EPYC)."]}